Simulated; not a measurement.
{"formula": "Ti5MoMn6", "space_group": "Immm", "property": "orbital make-up of the electronic states", "method": {"name": "r²SCAN, with Löwdin's projections of the states", "program": "our DFT code", "known_error": "In our tests on 61 crystals, our DFT code and VASP agreed within 0.05 eV on a centre and 1 point on a share nine times in ten, but another choice of orbitals often changes a share by 10 to 60% of itself, and typically moves a centre by 0.1 eV, or by 0.3 for an early metal's d and 0.7 for a metal's p."}, "notes": ["Our DFT code projects the states on free atoms' orbitals, made orthogonal by Löwdin's method, and our own script averages over energy, so counts and shares are approximate.", "A shell's centre is the mean energy of the middle 80% of its filled states, over all its element's atoms, and its marks are the means around their 10% and 90% points. Its count includes its share of the bonds, so a formally empty shell has one too.", "Energies are from the Fermi level, and states are counted down to −12 eV, or −17 for Ti 3d and Mo 4d. A shell may have gaps between its marks, so its centre is a mean and needn't be a level. Weight in a distant band can pull a mark far out, and the centre too.", "Densities of states are of both spins, and are converged to about 5%, except beside narrow peaks and in dips. Those at the Fermi level are averaged over about 0.1 eV, so beside a steep edge they take in its tail.", "The rest of the states lies in shells that aren't named, such as most elements' outer s, or in no orbital, as between the atoms. Most metals' empty p shells aren't projected on, so their neighbours' counts and shares take in part of that weight.", "The remaining notes are on the crystal's structure and ground state.", "r²SCAN can give a metal moments that are too large, or that the real one lacks, and can choose the wrong order."], "values": {"filled_shells": {"Ti 3d": {"electrons_per_atom": 2.9, "centre_eV": -1.8, "lower_mark_eV": -3.5, "upper_mark_eV": -0.5}, "Mo 4d": {"electrons_per_atom": 5.3, "centre_eV": -2.93, "lower_mark_eV": -4.1, "upper_mark_eV": -1.2}, "Mn 3d": {"electrons_per_atom": 5.9, "centre_eV": -1.78, "lower_mark_eV": -3.2, "upper_mark_eV": -0.5}}, "states_at_the_fermi_level_per_eV_per_atom": 0.73, "mean_states_per_eV_per_atom_in_ranges_from_the_fermi_level": {"−1.5 to 0 eV": 1.38, "−0.3 to 0 eV": 0.85, "0 to 0.3 eV": 0.6, "0 to 1.5 eV": 0.77}, "shares_at_the_fermi_level_percent": {"Mn 3d": 57, "Ti 3d": 27, "Mo 4d": 3, "the rest": 14}, "states_at_the_fermi_level_per_eV_per_atom_of_its_element": {"Ti 3d": 0.47, "Mo 4d": 0.22, "Mn 3d": 0.83}}, "structure": {"cell": {"a": 4.229, "b": 5.98, "c": 12.669}, "sites": [["Ti", "2a", 0, 0, 0], ["Ti", "4i", 0, 0, 0.3304], ["Ti", "4j", 0.5, 0, 0.166], ["Mo", "2d", 0.5, 0, 0.5], ["Mn", "4h", 0, 0.2443, 0.5], ["Mn", "8l", 0, 0.253, 0.1642]], "relaxed_in": "r²SCAN", "starting_structure": "a guess, made by putting other elements into another crystal's structure, and relaxing or resizing it with learned potentials"}, "ground_state": {"method": "r²SCAN", "program": "our DFT code", "energy_above_hull_meV_per_atom": 39, "magnetic_order": "ferrimagnetic"}, "notes_on_the_results": {"notes": ["Within 1.5 eV of the Fermi level the density of states, per eV and atom and averaged over about 0.1 eV, is highest (2.04) at −1.45 eV. Within 1.5 eV of the Fermi level it is lowest (0.36) at +0.35 eV."]}, "run_times": {"this_property": ["Our DFT code, r²SCAN single point with density of states (12 atoms, 9×9×9 k-mesh, 16×16×16 k-mesh for the density of states, spin-polarised): 3.6 min on 16 vCPUs (AMD EPYC)."]}}